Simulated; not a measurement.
{"formula": "Ag5ScF8", "space_group": "I-4", "property": "Bader charges", "method": {"name": "r²SCAN, with Bader's analysis of the density", "program": "our DFT code", "known_error": "In our tests on over 100 crystals, our DFT code's and VASP's mean charges of an element differed by 0.01 e in the median, and by about 0.3 e at most, in perchlorates, where our DFT code's match a calculation with all the electrons."}, "notes": ["A Bader charge is not an oxidation state: in a salt it's usually smaller, and in an alloy it also counts how the atoms share the space.", "Our own script averages the atoms' charges, and gives any maximum of the density on a bond between two like atoms of a non-metal or metalloid to those atoms.", "The remaining notes are on the crystal's structure and ground state.", "r²SCAN puts Cu's and Ag's filled d levels too high, so such a compound's gap is typically 1 to 2 eV too narrow, and can close."], "caution": "The crystal's structure or ground state is in some doubt; see the notes after the results.", "values": {"mean_charges_e": {"Ag": 0.76, "Sc": 2.25, "F": -0.76}, "mean_basin_volumes_Å3": {"Ag": 16.5, "Sc": 8.0, "F": 11.2}}, "structure": {"cell": {"a": 7.071, "c": 7.222}, "sites": [["Ag", "2a", 0, 0, 0], ["Ag", "8g", 0.094, 0.2521, 0.6671], ["Sc", "2c", 0, 0.5, 0.25], ["F", "8g", 0.0518, 0.329, 0.0016], ["F", "8g", 0.0709, 0.224, 0.3321]], "relaxed_in": "r²SCAN", "starting_structure": "a guess, made by putting other elements into another crystal's structure, and relaxing or resizing it with learned potentials"}, "ground_state": {"method": "r²SCAN", "program": "our DFT code", "energy_above_hull_meV_per_atom": 16, "magnetic_order": "none"}, "notes_on_the_results": {"notes": ["The remaining notes are on the crystal's structure and ground state.", "Learned potentials relaxed some other structures of this formula and put them higher, and DFT didn't calculate them, so one may still be lower."]}, "run_times": {"this_property": ["Our DFT code, r²SCAN single point with Bader charges (14 atoms, 6×6×6 k-mesh): 23 s on 4 vCPUs (AMD EPYC)."]}}